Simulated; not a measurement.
{"material": "P4₂/mnm MgF₂(100) on Fd-3m La₂Hf₂O₇(110)", "family": "junctions of semiconductors and insulators", "design": {"substrate": "La2Hf2O7", "film": "MgF2", "fit": 1}, "method": "One abrupt interface between two stoichiometric slabs in vacuum, at 0 K, with the film strained to the substrate. Indices are on the axes of each space group's standard setting. Each crystal was relaxed beforehand in r²SCAN+rVV10 in VASP. The learned potential PET-MAD ranked its faces and endings, and with D3 chose the arrangement, and but for magnetic metals and some other magnets set the film's thinning and inner displacements and each slab's far face, which DFT holds as they are. r²SCAN+rVV10 in our DFT code (PAW, 480 eV, dipole correction) relaxed up to 6 Å on each side of the interface, and the same atoms of each slab alone, for up to three pairs of endings. The values are those of the pair with the highest work of separation less the cost of its two cuts, which is the potential's less what the bare slabs gain in DFT. Band edges are those of the unstrained bulk crystals in HSE06, plus any spin–orbit shift from r²SCAN in VASP, lined up by the atoms' potentials in each slab's middle, and followed to the interface along any field there.", "check_against_measurements": {"summary": "The valence offsets were compared with published measurements on 103 pairs, whatever face was measured, and the conduction offsets on 40, many of them derived from measured gaps. They were 0.91 and 0.93 eV off (root mean square). Half of the valence offsets were within 0.38 eV, but 19 missed by over 1 eV, and the worst by 3.9 eV. Sorted afterwards, those with a face that is said to be made neutral by a partly filled plane, or with a warning of a field, did no better than predicting no change, and those with a gap of over 6 eV were about 1.2 eV off. The work and the dipole are unchecked. About a fifth of the library was added after this comparison: most of its magnets, ordered alloys and semimetals, every crystal of over 24 atoms, and those with Pr, Nd or a noble gas.", "properties": {"valence offset": {"bar": "missed, with a mean error in a change of 0.92 eV, against a bar of 0.35 and 1.76 for predicting no change", "least_change_taken_as_resolved": "0.95 eV"}, "conduction offset": {"bar": "missed, with a mean error in a change of 0.70 eV, against a bar of 0.35 and 1.42 for predicting no change", "least_change_taken_as_resolved": "0.95 eV"}}}, "known_limit": "Our DFT code often warns that a k-mesh, which is shifted off Γ, lacks the crystal's symmetry. For 107 bulk crystals with that warning, the HSE06 gaps were within 0.1 eV of VASP's. Its effect on the slabs is untested.", "warnings": ["Nothing tests how far the two crystals would react in time, or whether this interface could be grown. Other faces, endings or oxygen contents can give very different values."], "caution": "Some of these results are doubtful; see the notes after them.", "substrate": {"formula": "La2Hf2O7", "space_group": "Fd-3m", "lattice_lengths_A": [10.736, 10.736, 10.736], "face": "(110)", "cells_in_the_ending": 1, "outer_planes_before_relaxing": "O₂, LaHf at 0.3 Å, O₂ at 0.7 Å, La₂Hf₂O₆ at 2.2 Å (the cut goes through a plane of O₄, and leaves it partly filled, with O₂)", "on_the_relaxed_bare_face": "each element's outermost atom lies at a depth of 0.0 Å for O, 0.2 Å for La and 0.3 Å for Hf", "hse06_gap_eV": 5.9, "r2scan_rvv10_gap_without_spin_orbit_coupling_eV": 4.76, "spin_orbit_coupling_included": true, "bare_ionisation_energy_eV": 6.66, "bare_electron_affinity_eV": 0.76}, "film": {"formula": "MgF2", "space_group": "P4_2/mnm", "lattice_lengths_A": [4.586, 4.586, 3.027], "face": "(100)", "cells_in_the_ending": 1, "outer_planes_before_relaxing": "F, Mg at 0.9 Å, F at 1.8 Å, F at 2.3 Å", "on_the_relaxed_bare_face": "each element's outermost atom lies at a depth of 0.0 Å for F and 0.9 Å for Mg", "note": "The lattice lengths are the unstrained crystal's, and the bare levels the strained film's.", "hse06_gap_eV": 9.63, "r2scan_rvv10_gap_without_spin_orbit_coupling_eV": 8.14, "spin_orbit_coupling_included": false, "bare_ionisation_energy_eV": 11.32, "bare_electron_affinity_eV": 1.69}, "fit": "6 cells of MgF₂(100) on 1 of La₂Hf₂O₇(110), with [01-2] along [1-10], in 81.5 Å² and 254 atoms; the film is strained by +2.4% and −4.4% in the plane and +1.8% along its normal", "values": {"valence_offset_eV": -3.8, "conduction_offset_eV": -0.07, "work_of_separation_J_per_m2": 0.63, "shortest_distance_across_A": 1.91, "interface_dipole_eV": 0.86, "alignment": "between types I and II, as the two conduction edges are nearly level"}, "standard_errors": {}, "definitions": {"valence_offset_eV": "The film's valence edge less the substrate's.", "conduction_offset_eV": "The film's conduction edge less the substrate's.", "work_of_separation_J_per_m2": "The energy to part the interface into two relaxed slabs, with the film still strained.", "shortest_distance_across_A": "The shortest distance between an atom of the substrate and one of the film.", "interface_dipole_eV": "How far joining raises the film's levels against the substrate's, from where a common vacuum level puts them."}, "search": ["the learned potential PET-MAD, with D3's dispersion, relaxed 32 placings, and has a work of separation of 0.71 J/m² for this one", "La₂Hf₂O₇ ends, before relaxing and in one cell of its face, in O₂, LaHf at 0.3 Å, O₂ at 0.7 Å, La₂Hf₂O₆ at 2.2 Å (the cut goes through a plane of O₄, and leaves it partly filled, with O₂)", "MgF₂ ends, before relaxing and in one cell of its face, in F, Mg at 0.9 Å, F at 1.8 Å, F at 2.3 Å"], "other_endings": [], "bonding": "shortest distance across 1.91 Å (Mg–O, the film's atom first); contacts within 1.17 times their covalent radii and 0.7 Å of both atoms' shortest: Mg–O 3.7 per nm² at 1.91–2.14 Å, F–Hf 1.2 per nm² at 2.09 Å, F–La 3.7 per nm² at 2.44–2.95 Å", "structure": {"cell_A": [[7.592, 0.0, 0.0], [0.0, 10.736, 0.0], [0.0, 0.0, 51.84]], "symbols": "O O La Hf O O La La Hf Hf O O O O O O O O O O La La Hf Hf O O O O La La Hf Hf O O O O O O O O O O La La Hf Hf O O O O La La Hf Hf O O O O O O O O O O La La Hf Hf O O O O La La Hf Hf O O O O O O O O O O La La Hf Hf O O O O La La Hf Hf O O O O O O O O La Hf O O F Mg F F Mg F F Mg F F Mg F F Mg F F Mg F F Mg F F Mg F F Mg F F Mg F F Mg F F Mg F F Mg F F Mg F F Mg F F Mg F F Mg F F Mg F F Mg F F Mg F F Mg F F Mg F F Mg F F Mg F F Mg F F Mg F F Mg F F Mg F F Mg F F Mg F F Mg F F Mg F F Mg F F Mg F F Mg F F Mg F F Mg F F Mg F F Mg F F Mg F F Mg F F Mg F F Mg F F Mg F F Mg F F Mg F F Mg F F Mg F", "substrate_atoms": 110, "positions_from_the_learned_potential_A": [[5.9, 8.11, 6.54], [1.69, 8.11, 6.53], [3.79, 9.57, 6.74], [7.59, 9.23, 6.88], [1.48, 0.01, 7.09], [6.12, 0.01, 7.09], [1.92, 6.7, 8.51], [5.67, 6.7, 8.5], [1.8, 1.2, 8.7], [5.79, 1.2, 8.69], [3.79, 8.3, 8.56], [0.0, 5.51, 8.64], [0.0, 2.12, 8.62], [3.8, 0.72, 8.37], [0.0, 8.55, 8.69], [3.8, 5.18, 8.61], [1.58, 10.7, 10.2], [2.26, 2.7, 10.06], [5.34, 2.7, 10.06], [6.01, 10.7, 10.2], [7.59, 4.04, 10.36], [3.8, 9.26, 10.6], [7.59, 9.32, 10.59], [3.79, 4.1, 10.39], [6.01, 8.07, 10.87], [5.35, 5.36, 10.88], [2.24, 5.36, 10.88], [1.58, 8.07, 10.87], [5.69, 1.34, 12.41], [1.9, 1.34, 12.41], [5.69, 6.71, 12.41], [1.9, 6.71, 12.41], [7.59, 2.68, 12.41], [3.8, 10.74, 12.41], [3.8, 7.57, 12.41], [0.0, 5.85, 12.41], [3.8, 3.16, 12.41], [0.0, 10.26, 12.41], [5.35, 5.37, 13.96], [6.03, 8.05, 13.96], [1.56, 8.05, 13.96], [2.24, 5.37, 13.96], [3.8, 9.39, 14.3], [0.0, 4.03, 14.3], [3.8, 4.03, 14.3], [0.0, 9.39, 14.3], [2.24, 2.68, 14.64], [1.56, 10.74, 14.64], [6.03, 10.74, 14.64], [5.35, 2.68, 14.64], [1.9, 6.71, 16.2], [5.69, 6.71, 16.2], [1.9, 1.34, 16.2], [5.69, 1.34, 16.2], [3.8, 8.05, 16.2], [0.0, 5.37, 16.2], [0.0, 2.2, 16.2], [3.8, 0.48, 16.2], [0.0, 8.53, 16.2], [3.8, 4.89, 16.2], [1.56, 0.0, 17.76], [2.24, 2.68, 17.76], [5.35, 2.68, 17.76], [6.03, 0.0, 17.76], [0.0, 4.03, 18.1], [3.8, 9.39, 18.1], [0.0, 9.39, 18.1], [3.8, 4.03, 18.1], [6.03, 8.05, 18.44], [5.35, 5.37, 18.44], [2.24, 5.37, 18.44], [1.56, 8.05, 18.44], [5.67, 1.39, 19.96], [1.93, 1.4, 20.01], [5.7, 6.68, 20.0], [1.89, 6.68, 19.99], [0.01, 2.71, 20.01], [3.79, 10.71, 20.01], [3.8, 7.54, 19.97], [7.59, 5.83, 19.98], [3.78, 3.2, 20.02], [0.01, 10.28, 19.99], [5.34, 5.43, 21.58], [6.0, 8.1, 21.51], [1.54, 8.14, 21.38], [2.25, 5.39, 21.56], [3.74, 9.14, 21.82], [0.03, 4.14, 22.01], [3.79, 4.13, 22.02], [7.58, 9.33, 21.84], [2.26, 2.71, 22.28], [1.6, 0.0, 22.24], [5.97, 0.04, 22.12], [5.44, 2.8, 22.18], [1.94, 6.5, 24.28], [5.61, 6.62, 24.09], [1.84, 1.26, 23.71], [5.84, 1.36, 23.55], [3.7, 8.25, 23.95], [7.56, 5.5, 23.78], [0.06, 2.22, 23.82], [3.88, 1.14, 24.12], [0.08, 8.41, 23.72], [3.81, 5.07, 23.86], [1.65, 10.53, 25.15], [6.26, 10.71, 24.94], [4.08, 10.02, 25.63], [7.57, 9.25, 25.5], [5.76, 8.35, 25.96], [0.9, 7.54, 26.28], [3.26, 0.21, 45.31], [4.89, 10.57, 44.37], [4.24, 1.6, 43.55], [4.21, 9.61, 42.83], [2.4, 9.73, 41.99], [5.65, 0.91, 41.13], [3.13, 0.03, 40.5], [4.92, 10.62, 39.63], [4.18, 1.52, 38.76], [4.18, 9.57, 38.17], [2.4, 9.72, 37.3], [5.67, 0.93, 36.42], [3.14, 0.04, 35.84], [4.92, 10.62, 34.96], [4.18, 1.52, 34.09], [4.18, 9.57, 33.5], [2.4, 9.72, 32.63], [5.63, 0.91, 31.82], [3.06, 10.71, 31.08], [4.87, 10.62, 30.41], [4.18, 1.47, 29.46], [3.78, 9.01, 27.85], [2.15, 7.94, 27.68], [5.57, 0.91, 27.23], [3.26, 5.57, 45.31], [4.89, 5.2, 44.37], [4.24, 6.97, 43.55], [4.21, 4.24, 42.83], [2.4, 4.36, 41.99], [5.65, 6.28, 41.13], [3.13, 5.39, 40.5], [4.92, 5.25, 39.63], [4.18, 6.89, 38.76], [4.18, 4.2, 38.17], [2.4, 4.36, 37.3], [5.67, 6.3, 36.42], [3.14, 5.41, 35.84], [4.92, 5.25, 34.96], [4.18, 6.89, 34.09], [4.18, 4.2, 33.5], [2.4, 4.36, 32.63], [5.68, 6.3, 31.74], [3.19, 5.36, 31.13], [5.02, 5.28, 30.24], [4.21, 6.88, 29.34], [4.3, 4.26, 28.74], [2.56, 4.36, 27.8], [5.92, 5.8, 26.72], [5.79, 9.15, 45.31], [7.42, 8.78, 44.37], [6.77, 10.55, 43.55], [6.74, 7.82, 42.83], [4.93, 7.94, 41.99], [0.59, 9.86, 41.13], [5.66, 8.97, 40.5], [7.46, 8.83, 39.63], [6.71, 10.46, 38.76], [6.71, 7.78, 38.17], [4.93, 7.94, 37.3], [0.61, 9.88, 36.42], [5.67, 8.98, 35.84], [7.46, 8.83, 34.96], [6.71, 10.46, 34.09], [6.71, 7.78, 33.5], [4.93, 7.94, 32.63], [0.56, 9.86, 31.71], [5.57, 8.9, 31.06], [7.42, 8.76, 30.19], [6.57, 10.48, 29.51], [6.74, 7.64, 28.64], [5.08, 7.4, 27.56], [0.36, 9.85, 27.46], [5.79, 3.78, 45.31], [7.42, 3.41, 44.37], [6.77, 5.18, 43.55], [6.74, 2.45, 42.83], [4.93, 2.57, 41.99], [0.59, 4.49, 41.13], [5.66, 3.6, 40.5], [7.46, 3.46, 39.63], [6.71, 5.1, 38.76], [6.71, 2.41, 38.17], [4.93, 2.57, 37.3], [0.61, 4.51, 36.42], [5.67, 3.62, 35.84], [7.46, 3.46, 34.96], [6.71, 5.1, 34.09], [6.71, 2.41, 33.5], [4.93, 2.57, 32.63], [0.62, 4.53, 31.73], [5.7, 3.6, 31.09], [7.51, 3.54, 30.22], [6.83, 5.13, 29.28], [6.74, 2.57, 28.66], [4.87, 2.52, 28.01], [1.13, 4.75, 26.64], [0.72, 7.36, 45.31], [2.36, 6.99, 44.37], [1.71, 8.76, 43.55], [1.68, 6.03, 42.83], [7.46, 6.15, 41.99], [3.12, 8.07, 41.13], [0.6, 7.18, 40.5], [2.39, 7.04, 39.63], [1.65, 8.68, 38.76], [1.65, 5.99, 38.17], [7.46, 6.15, 37.3], [3.14, 8.09, 36.42], [0.61, 7.19, 35.84], [2.39, 7.04, 34.96], [1.65, 8.68, 34.09], [1.65, 5.99, 33.5], [7.46, 6.15, 32.63], [3.13, 8.07, 31.79], [0.58, 7.15, 31.13], [2.41, 6.97, 30.4], [1.69, 8.57, 29.44], [1.76, 6.15, 28.68], [0.02, 6.06, 27.55], [3.41, 6.68, 26.72], [0.72, 2.0, 45.31], [2.36, 1.62, 44.37], [1.71, 3.39, 43.55], [1.68, 0.66, 42.83], [7.46, 0.78, 41.99], [3.12, 2.7, 41.13], [0.6, 1.82, 40.5], [2.39, 1.67, 39.63], [1.65, 3.31, 38.76], [1.65, 0.62, 38.17], [7.46, 0.78, 37.3], [3.14, 2.72, 36.42], [0.61, 1.83, 35.84], [2.39, 1.67, 34.96], [1.65, 3.31, 34.09], [1.65, 0.62, 33.5], [7.46, 0.78, 32.63], [3.13, 2.7, 31.73], [0.56, 1.86, 31.1], [2.35, 1.7, 30.23], [1.73, 3.49, 29.37], [1.56, 1.0, 28.67], [7.37, 0.78, 28.11], [3.39, 2.88, 26.88]], "relaxed_positions_A": [[5.9, 8.11, 6.54], [1.69, 8.11, 6.53], [3.79, 9.57, 6.74], [7.59, 9.23, 6.88], [1.48, 0.01, 7.09], [6.12, 0.01, 7.09], [1.92, 6.7, 8.51], [5.67, 6.7, 8.5], [1.8, 1.2, 8.7], [5.79, 1.2, 8.69], [3.79, 8.3, 8.56], [0.0, 5.51, 8.64], [0.0, 2.12, 8.62], [3.8, 0.72, 8.37], [0.0, 8.55, 8.69], [3.8, 5.18, 8.61], [1.58, 10.7, 10.2], [2.26, 2.7, 10.06], [5.34, 2.7, 10.06], [6.01, 10.7, 10.2], [7.59, 4.04, 10.36], [3.8, 9.26, 10.6], [7.59, 9.32, 10.59], [3.79, 4.1, 10.39], [6.01, 8.07, 10.87], [5.35, 5.36, 10.88], [2.24, 5.36, 10.88], [1.58, 8.07, 10.87], [5.69, 1.34, 12.41], [1.9, 1.34, 12.41], [5.69, 6.71, 12.41], [1.9, 6.71, 12.41], [7.59, 2.68, 12.41], [3.8, 10.74, 12.41], [3.8, 7.57, 12.41], [0.0, 5.85, 12.41], [3.8, 3.16, 12.41], [0.0, 10.26, 12.41], [5.35, 5.37, 13.96], [6.03, 8.05, 13.96], [1.56, 8.05, 13.96], [2.24, 5.37, 13.96], [3.8, 9.39, 14.3], [0.0, 4.03, 14.3], [3.8, 4.03, 14.3], [0.0, 9.39, 14.3], [2.24, 2.68, 14.64], [1.56, 10.74, 14.64], [6.03, 10.74, 14.64], [5.35, 2.68, 14.64], [1.9, 6.71, 16.2], [5.69, 6.71, 16.2], [1.9, 1.34, 16.2], [5.69, 1.34, 16.2], [3.8, 8.05, 16.2], [0.0, 5.37, 16.2], [0.0, 2.2, 16.2], [3.8, 0.48, 16.2], [0.0, 8.53, 16.2], [3.8, 4.89, 16.2], [1.56, 0.0, 17.76], [2.24, 2.68, 17.76], [5.35, 2.68, 17.76], [6.03, 0.0, 17.76], [0.0, 4.03, 18.1], [3.8, 9.39, 18.1], [0.0, 9.39, 18.1], [3.8, 4.03, 18.1], [6.03, 8.05, 18.44], [5.35, 5.37, 18.44], [2.24, 5.37, 18.44], [1.56, 8.05, 18.44], [5.68, 1.39, 19.96], [1.93, 1.4, 20.0], [5.7, 6.68, 20.0], [1.88, 6.67, 19.99], [0.01, 2.71, 20.02], [3.79, 10.72, 20.03], [3.79, 7.54, 19.99], [7.59, 5.84, 19.98], [3.78, 3.21, 20.03], [0.0, 10.26, 20.01], [5.34, 5.41, 21.57], [6.0, 8.07, 21.55], [1.54, 8.11, 21.43], [2.23, 5.38, 21.56], [3.74, 9.16, 21.81], [0.03, 4.11, 22.01], [3.79, 4.12, 22.02], [7.58, 9.32, 21.84], [2.26, 2.7, 22.29], [1.6, -0.02, 22.24], [5.98, 0.01, 22.16], [5.43, 2.78, 22.2], [1.91, 6.55, 24.19], [5.62, 6.67, 23.98], [1.83, 1.25, 23.7], [5.83, 1.35, 23.56], [3.68, 8.3, 23.97], [7.56, 5.51, 23.78], [0.05, 2.19, 23.82], [3.86, 1.1, 24.1], [0.07, 8.44, 23.74], [3.79, 5.11, 23.84], [1.62, 10.54, 25.18], [6.25, 10.75, 25.03], [4.07, 10.01, 25.63], [7.55, 9.27, 25.52], [5.74, 8.31, 25.96], [0.93, 7.55, 26.29], [3.25, 0.27, 45.34], [4.89, 10.63, 44.41], [4.24, 1.66, 43.58], [4.21, 9.67, 42.87], [2.39, 9.79, 42.02], [5.65, 0.98, 41.17], [3.13, 0.09, 40.54], [4.92, 10.68, 39.67], [4.18, 1.58, 38.8], [4.18, 9.63, 38.21], [2.39, 9.79, 37.34], [5.67, 1.0, 36.46], [3.14, 0.1, 35.88], [4.92, 10.68, 35.0], [4.18, 1.58, 34.13], [4.18, 9.63, 33.54], [2.39, 9.79, 32.67], [5.63, 0.96, 31.87], [3.07, 10.79, 31.14], [4.87, 10.7, 30.43], [4.18, 1.56, 29.52], [3.76, 8.95, 27.81], [2.14, 7.91, 27.72], [5.49, 0.93, 27.32], [3.25, 5.64, 45.34], [4.89, 5.27, 44.41], [4.24, 7.03, 43.58], [4.21, 4.31, 42.87], [2.39, 4.42, 42.02], [5.65, 6.35, 41.17], [3.13, 5.46, 40.54], [4.92, 5.32, 39.67], [4.18, 6.95, 38.8], [4.18, 4.27, 38.21], [2.39, 4.42, 37.34], [5.67, 6.36, 36.46], [3.14, 5.47, 35.88], [4.92, 5.32, 35.0], [4.18, 6.95, 34.13], [4.18, 4.27, 33.54], [2.39, 4.42, 32.67], [5.67, 6.36, 31.8], [3.2, 5.44, 31.21], [5.03, 5.34, 30.29], [4.19, 6.93, 29.41], [4.3, 4.31, 28.84], [2.62, 4.56, 27.79], [5.9, 5.77, 26.78], [5.78, 9.22, 45.34], [7.42, 8.84, 44.41], [6.77, 10.61, 43.58], [6.74, 7.88, 42.87], [4.92, 8.0, 42.02], [0.59, 9.93, 41.17], [5.66, 9.04, 40.54], [7.45, 8.89, 39.67], [6.71, 10.53, 38.8], [6.71, 7.84, 38.21], [4.92, 8.0, 37.34], [0.61, 9.94, 36.46], [5.67, 9.05, 35.88], [7.45, 8.89, 35.0], [6.71, 10.53, 34.13], [6.71, 7.84, 33.54], [4.92, 8.0, 32.67], [0.56, 9.92, 31.75], [5.57, 8.98, 31.11], [7.42, 8.83, 30.18], [6.58, 10.56, 29.56], [6.72, 7.68, 28.66], [5.06, 7.36, 27.56], [0.28, 9.86, 27.5], [5.78, 3.85, 45.34], [7.42, 3.48, 44.41], [6.77, 5.24, 43.58], [6.74, 2.52, 42.87], [4.92, 2.63, 42.02], [0.59, 4.56, 41.17], [5.66, 3.67, 40.54], [7.45, 3.53, 39.67], [6.71, 5.16, 38.8], [6.71, 2.48, 38.21], [4.92, 2.63, 37.34], [0.61, 4.57, 36.46], [5.67, 3.68, 35.88], [7.45, 3.53, 35.0], [6.71, 5.16, 34.13], [6.71, 2.48, 33.54], [4.92, 2.63, 32.67], [0.63, 4.6, 31.77], [5.72, 3.67, 31.16], [7.53, 3.61, 30.22], [6.81, 5.2, 29.34], [6.73, 2.61, 28.7], [4.87, 2.61, 28.04], [1.06, 4.72, 26.75], [0.72, 7.43, 45.34], [2.36, 7.06, 44.41], [1.71, 8.82, 43.58], [1.68, 6.09, 42.87], [7.45, 6.21, 42.02], [3.12, 8.14, 41.17], [0.6, 7.25, 40.54], [2.39, 7.1, 39.67], [1.65, 8.74, 38.8], [1.65, 6.06, 38.21], [7.45, 6.21, 37.34], [3.14, 8.15, 36.46], [0.6, 7.26, 35.88], [2.39, 7.1, 35.0], [1.65, 8.74, 34.13], [1.65, 6.06, 33.54], [7.45, 6.21, 32.67], [3.12, 8.13, 31.85], [0.57, 7.25, 31.2], [2.39, 7.03, 30.45], [1.69, 8.63, 29.47], [1.68, 6.21, 28.77], [-0.0, 6.09, 27.55], [3.36, 6.46, 26.92], [0.72, 2.06, 45.34], [2.36, 1.69, 44.41], [1.71, 3.45, 43.58], [1.68, 0.73, 42.87], [7.45, 0.84, 42.02], [3.12, 2.77, 41.17], [0.6, 1.88, 40.54], [2.39, 1.74, 39.67], [1.65, 3.37, 38.8], [1.65, 0.69, 38.21], [7.45, 0.84, 37.34], [3.14, 2.79, 36.46], [0.6, 1.89, 35.88], [2.39, 1.74, 35.0], [1.65, 3.37, 34.13], [1.65, 0.69, 33.54], [7.45, 0.84, 32.67], [3.12, 2.76, 31.79], [0.57, 1.94, 31.16], [2.34, 1.79, 30.25], [1.76, 3.56, 29.39], [1.52, 1.02, 28.73], [7.34, 0.83, 28.1], [3.44, 3.04, 26.89]], "largest_force_eV_per_A": 0.07}, "notes_on_the_results": {"warnings": ["La₂Hf₂O₇'s bare levels, and so the dipole, are those of its partly filled plane, and may be far from a real surface's. So may the line-up, where the crystals hardly bond.", "The joined cell has rearranged, moving an atom of Mg in MgF₂ by 1.9 Å, and another search could end elsewhere.", "The crystals have begun to react or mix, and the values include that. These atoms have lost at least half of their shortest bonds to their own crystal, and are bonded to the other: 1 F of MgF₂ (from Mg to Hf)."]}, "run_times": ["structure search with the learned potential PET-MAD and D3 (254 atoms): 904 s on 16 vCPUs (AMD EPYC).", "r²SCAN+rVV10 potentials and edges of a bulk crystal in our DFT code, 2 runs (6 to 22 atoms): 3 to 9 s each on 16 vCPUs (AMD EPYC).", "HSE06 band edges of a bulk crystal in our DFT code (22 atoms): 20 s on 60 vCPUs (AMD EPYC).", "HSE06 band edges of a bulk crystal in our DFT code (6 atoms): 5 s on 16 vCPUs (Intel Xeon).", "r²SCAN+rVV10 relaxation of a slab in our DFT code, 3 runs (110 to 254 atoms): 87 to 1,186 s each on 16 vCPUs (AMD EPYC, Intel Xeon).", "r²SCAN+rVV10 single point of a slab in our DFT code, 3 runs (110 to 254 atoms): 76 to 417 s each on 16 vCPUs (AMD EPYC)."]}